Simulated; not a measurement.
{"formula": "Ba2Cu2GaF12", "space_group": "P-1", "property": "Bader charges", "method": {"name": "r²SCAN, with Bader's analysis of the density", "program": "our DFT code", "known_error": "In our tests on over 100 crystals, our DFT code's and VASP's mean charges of an element differed by 0.01 e in the median, and by about 0.3 e at most, in perchlorates, where our DFT code's match a calculation with all the electrons."}, "notes": ["Sites are numbered by element in the order of the structure's list, and are given only where an element's atoms differ by 0.05 e or more.", "A Bader charge is not an oxidation state: in a salt it's usually smaller, and in an alloy it also counts how the atoms share the space.", "Our own script averages the atoms' charges, and gives any maximum of the density on a bond between two like atoms of a non-metal or metalloid to those atoms.", "The remaining notes are on the crystal's structure and ground state.", "r²SCAN can choose the wrong magnetic order, or give one to a crystal that really has none."], "caution": "The crystal's structure or ground state is in some doubt; see the notes after the results.", "structure": {"cell": {"a": 5.27, "b": 6.861, "c": 7.363, "alpha": 64.51, "beta": 70.33, "gamma": 73.81}, "sites": [["Ba", "2i", 0.2064, 0.2944, 0.2664], ["Cu", "2i", 0.4441, 0.7251, 0.3316], ["Ga", "1a", 0, 0, 0], ["F", "2i", 0.0422, 0.7208, 1.0042], ["F", "2i", 0.0947, 0.8893, 0.2606], ["F", "2i", 0.2556, 0.4681, 0.5407], ["F", "2i", 0.3271, 0.847, 0.5347], ["F", "2i", 0.3734, 1.0173, 0.8513], ["F", "2i", 0.4696, 0.4041, 0.8611]], "relaxed_in": "r²SCAN", "starting_structure": "a guess, made by putting other elements into another crystal's structure, and relaxing or resizing it with learned potentials"}, "values": {"mean_charges_e": {"Ba": 1.77, "Cu": 1.6, "Ga": 2.2, "F": -0.75}, "charges_of_unlike_sites_e": {"F1": -0.78, "F2": -0.75, "F3": -0.72, "F4": -0.74, "F5": -0.75, "F6": -0.74}, "mean_basin_volumes_Å3": {"Ba": 23.3, "Cu": 7.6, "Ga": 6.4, "F": 12.9}}, "ground_state": {"method": "r²SCAN", "program": "our DFT code", "energy_above_hull_meV_per_atom": 0, "magnetic_order": "antiferromagnetic", "kind_of_order_is_decided_in_this_method": false}, "notes_on_the_results": {"notes": ["The remaining notes are on the crystal's structure and ground state.", "The magnetic order is undecided, since the lowest states are too close to rank with confidence.", "Without a U, the gap in r²SCAN of a compound with moments on an open d shell can be several times too narrow."]}, "run_times": {"this_property": ["Our DFT code, r²SCAN single point with Bader charges (34 atoms, 105 k-points, spin-polarised): 1.7 min on 16 vCPUs (AMD EPYC)."]}}